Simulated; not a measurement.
{"formula": "RaCuO2", "space_group": "Cmcm", "property": "magnetic ground state among collinear orders", "method": {"name": "r²SCAN", "program": "dft", "known_error": "On insulators without a U in our tests, it told rightly whether a magnet has a net moment or is an antiferromagnet in 124 of 135, missed measured ordered moments by 0.4 μB on average, and gave an order to 9 of 22 that really have none."}, "notes": ["The moments are spins alone, and a site's is that within a sphere whose radius is about 0.4 of its atom's shortest bond.", "A label such as O1 counts that element's sites, in the structure's order.", "The values with spin–orbit coupling rest on a further run, with no atom moved and the spins started along c. All the others leave it out.", "Nearly all the compounds of Ra from which the hull is built are copies of like elements' compounds, so a missing competing phase is likelier than usual."], "caution": "Some of these results are doubtful; see the notes after them.", "values": {"magnetic_order": "antiferromagnetic", "kind_of_order_is_decided_in_this_method": true, "net_moment_μB_per_formula_unit": 0.0, "site_moments_μB": {"Cu": [0.45, -0.45], "O1": [0.05, -0.05], "O2": [0.06, -0.06]}, "with_spin_orbit": {"sizes_of_spin_moments_μB": {"Cu": 0.45}}, "without_it_on_the_same_k_points": {"sizes_of_spin_moments_μB": {"Cu": 0.45}}, "list_of_orders": [{"order": "the ground state's order (spins opposed in half of the Cu–Cu pairs at 2.86 Å, all at 4.10 Å and none at 4.15 Å)", "energy_meV_per_magnetic_atom": -68}, {"order": "spins opposed in half of the Cu–Cu pairs at 2.86 Å, all at 4.10 Å and all at 4.15 Å", "energy_meV_per_magnetic_atom": -67}, {"order": "parallel spins (0.1 μB on Cu)", "energy_meV_per_magnetic_atom": -3.0}, {"order": "no moments", "energy_meV_per_magnetic_atom": 0}]}, "structure": {"cell": {"a": 4.151, "b": 16.72, "c": 4.071}, "sites": [["Ra", "4c", 0, 0.1624, 0.25], ["Cu", "4c", 0, 0.4396, 0.25], ["O", "4c", 0, 0.3269, 0.25], ["O", "4c", 0, 0.5512, 0.25]], "relaxed_in": "r²SCAN", "starting_structure": "a guess, made by putting other elements into another crystal's structure, with its cell estimated from like compounds, by learned potentials and a fit to DFT's volumes"}, "ground_state": {"method": "r²SCAN", "program": "dft", "energy_above_hull_meV_per_atom": 0}, "notes_on_the_results": {"notes": ["By their coarse meshes of k-points, the list's energies can be several meV off.", "Spins are opposed in half of the Cu–Cu pairs at 2.87 Å and in all at 4.07 Å. The spins form (001) layers 2.0 Å apart, two up and two down. The pairs that O bridges at over 140° are Cu–O–Cu at 4.07 Å (171°), all opposed.", "This is the lowest state found from 11 collinear starts. The list's distances and energies, per Cu, are from rougher runs with fewer k-points, on the structure relaxed from parallel spins. With the two compared states relaxed and with the full k-points, this state lies 58 meV per Cu below the state without moments. In the list, the states at −3.0 and 0 are metals.", "Without a U, the gap in r²SCAN of a compound with moments on an open d shell can be several times too narrow."]}}